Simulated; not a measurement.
{"formula": "SrAl2P2", "space_group": "P6_3/mmc", "property": "phonon spectrum", "method": {"name": "harmonic phonons by finite displacements in r²SCAN", "program": "The DFT code for the forces and phonopy 4.13 for the interpolation, with our own scripts for the force constants and sums", "known_error": "In our tests of r²SCAN on insulators without moments, the highest optical frequency at Γ, without any longitudinal shift, was typically 1.3% from the measured one (91 crystals) and the entropy at 298 K 1.2% (62), with nine in ten within about 6 and 4%, but one soft polar mode was 30% too low."}, "notes": ["The force constants are from frozen waves at 4 distinct wavevectors, on a superlattice that is at least 7 Å across.", "The LO–TO splitting is from Born charges and ε∞ found by perturbation theory with r²SCAN.", "On a superlattice under 10 Å across the displacements may be off by 5% or more, since it has few of the long waves on which they rest.", "The sums over the modes are given whether or not the crystal survives to each temperature, and leave out anharmonicity and thermal expansion.", "An instability between the calculated wavevectors could be missed, as could a weak one to a uniform strain.", "The Debye temperature is that of a Debye spectrum with the same mean frequency, and can lie far from the usual one, which rests on the sound waves.", "The dispersion's lines are in the reciprocal axes of the conventional cell, and run from Γ up to the wave that doubles the primitive cell. A point with * is interpolated, which is least sure for the lowest branches, and can make a real mode imaginary. At ζ = 0 the longitudinal modes have their shift for that direction. On a superlattice under 10 Å across, a low mode with * can be off by half or more, as one was in our test of HfVGe."], "caution": "The crystal's structure or ground state is in some doubt; see the notes after the results.", "structure": {"cell": {"a": 3.903, "c": 17.29}, "sites": [["Sr", "2a", 0, 0, 0], ["Al", "4f", "1/3", "2/3", 0.1752], ["P", "4f", "1/3", "2/3", 0.6193]], "relaxed_in": "r²SCAN", "starting_structure": "a guess, made by putting other elements into another crystal's structure, and relaxing or resizing it with learned potentials"}, "values": {"has_imaginary_modes": false, "highest_frequency_cm-1": 442, "optical_frequencies_at_gamma_cm-1": [57, 57, 95, 95, 115, 122, 122, 130, 130, 141, 141, 142, 194, 239, 268, 320, 348, 348, 351, 351, 352, 352, 352, 354, 354, 441, 442], "frequencies_at_zone_boundary_cm-1": {"A": [36, 36, 36, 36, 65, 65, 108, 108, 108, 108, 138, 138, 138, 138, 185, 185, 258, 258, 349, 349, 349, 349, 352, 352, 354, 354, 354, 354, 442, 442], "M": [96, 96, 99, 105, 133, 142, 145, 154, 169, 172, 176, 177, 180, 208, 233, 245, 293, 305, 327, 331, 331, 331, 332, 336, 336, 337, 340, 348, 420, 421], "L": [98, 98, 100, 100, 137, 137, 150, 150, 171, 171, 175, 175, 195, 195, 241, 241, 298, 298, 328, 328, 331, 331, 335, 335, 336, 336, 345, 345, 420, 420]}, "dispersion_cm-1": {"(ζ, 0, 0)": {"ζ = 0": [0, 0, 0, 57, 57, 95, 95, 115, 122, 122, 130, 135, 141, 141, 142, 194, 239, 268, 320, 348, 348, 351, 351, 352, 352, 354, 354, 409, 441, 442], "ζ = 1/4*": [77, 79, 91, 92, 110, 121, 128, 139, 144, 153, 163, 167, 175, 186, 205, 210, 242, 246, 304, 311, 340, 342, 345, 346, 359, 363, 371, 385, 430, 431], "ζ = 1/2": [96, 96, 99, 105, 133, 142, 145, 154, 169, 172, 176, 177, 180, 208, 233, 245, 293, 305, 327, 331, 331, 331, 332, 336, 336, 337, 340, 348, 420, 421]}, "(ζ, ζ, 0)": {"ζ = 0": [0, 0, 0, 57, 57, 95, 95, 115, 122, 122, 130, 135, 141, 141, 142, 194, 239, 268, 320, 348, 348, 351, 351, 352, 352, 354, 354, 409, 441, 442], "ζ = 1/3*": [100, 102, 117, 117, 131, 131, 168, 168, 180, 180, 207, 209, 228, 228, 234, 239, 285, 285, 307, 307, 318, 318, 328, 328, 344, 346, 349, 350, 414, 414], "ζ = 1/2": [96, 96, 99, 105, 133, 142, 145, 154, 169, 172, 176, 177, 180, 208, 233, 245, 293, 305, 327, 331, 331, 331, 332, 336, 336, 337, 340, 348, 420, 421]}, "(0, 0, ζ)": {"ζ = 0": [0, 0, 0, 57, 57, 95, 95, 115, 122, 122, 130, 130, 141, 141, 142, 219, 239, 268, 348, 348, 351, 351, 352, 352, 352, 352, 354, 354, 441, 442], "ζ = 1/4*": [19, 19, 33, 50, 50, 95, 100, 100, 117, 117, 134, 134, 140, 140, 160, 206, 248, 265, 348, 348, 350, 350, 352, 352, 353, 353, 354, 354, 441, 442], "ζ = 1/2": [36, 36, 36, 36, 65, 65, 108, 108, 108, 108, 138, 138, 138, 138, 185, 185, 258, 258, 349, 349, 349, 349, 352, 352, 354, 354, 354, 354, 442, 442]}}, "density_of_states": {"bin_width_cm-1": 25, "percent_of_modes": [0, 0, 1, 8, 7, 9, 11, 9, 3, 6, 2, 3, 7, 18, 7, 1, 4, 3]}, "mean_frequency_cm-1": 240, "mean_frequency_by_element_cm-1": {"Sr": 124, "Al": 272, "P": 265}, "debye_temperature_of_the_mean_frequency_K": 460, "widest_gap_cm-1": 0, "zero_point_energy_meV_per_atom": 44.6, "vibrational_free_energy_meV_per_atom": {"50 K": 44, "100 K": 42, "200 K": 29, "298 K": 7, "600 K": -101, "1000 K": -304}, "vibrational_entropy_J_per_K_mol_atoms": {"50 K": 1.6, "100 K": 6.8, "200 K": 17.5, "298 K": 25.8, "600 K": 42.1, "1000 K": 54.6}, "isochoric_heat_capacity_J_per_K_mol_atoms": {"50 K": 4.1, "100 K": 11.3, "200 K": 19.2, "298 K": 22.0, "600 K": 24.1, "1000 K": 24.7}, "isochoric_specific_heat_at_298_K_J_per_g_K": 0.54, "mean_on_site_force_constant_N_per_m": {"Sr": 90, "Al": 135, "P": 143}, "rms_displacement_along_one_axis_at_298_K_Å": {"Sr": 0.087, "Al": 0.087, "P": 0.082}, "rms_displacement_along_one_axis_at_0_K_Å": {"Sr": 0.042, "Al": 0.053, "P": 0.05}, "rms_displacement_by_axis_at_298_K_Å": {"Sr": {"c": 0.093, "perpendicular to c": 0.084}, "Al": {"c": 0.082, "perpendicular to c": 0.09}, "P": {"c": 0.088, "perpendicular to c": 0.079}}}, "ground_state": {"method": "r²SCAN", "program": "dft", "energy_above_hull_meV_per_atom": 52, "magnetic_order": "none"}, "notes_on_the_results": {"notes": ["The optical frequencies at Γ are without the shift of the longitudinal modes, which takes none above the highest.", "The zone's boundary is listed only where a wave doubles the cell. The softest mode there has 48% of its kinetic energy on Sr, 28% on P and 24% on Al, and moves the atoms mostly perpendicular to c.", "The spectrum has no gap wider than 6 cm⁻¹.", "The remaining notes are on the crystal's structure and ground state.", "In r²SCAN, a gap as narrow as this crystal's is often half the real one, or less."]}, "run_times": {"this_property": ["r²SCAN single point (10 atoms, 432 k-points): 11 s on 4 vCPUs (AMD EPYC).", "r²SCAN single point, 20 runs: from 12 s (10 atoms, 432 k-points) to 38 s (20 atoms, 216 k-points) on 16 vCPUs (AMD EPYC), summing to 9.7 min.", "r²SCAN DFPT permittivity and Born charges with their ground state (10 atoms, 98 k-points, 363-point k-mesh for the density and further k-points of its own for the field's response): 25 s on 16 vCPUs (AMD EPYC).", "phonopy, phonon spectrum and thermal properties from given force constants (10 atoms): 3 s on 4 vCPUs (AMD EPYC).", "phonopy, phonon density of states from given force constants (10 atoms): 2 s on 4 vCPUs (AMD EPYC).", "phonopy, phonon dispersion from given force constants (10 atoms): 2 s on 4 vCPUs (AMD EPYC).", "Together these used 2.7 vCPU-hours."]}}